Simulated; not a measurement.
{"series": "Adsorption of H2S on the Cl-ended (100) faces of Si and Ge, beyond DFT", "what_changes": "the share of Ge", "about": "These values are gathered from the members' own records, and the series may have further members that aren't given here. A pair of members is compared in the methods that have both. The methods disagree on it if two put it in opposite orders, each by more than any stated margin, and it's otherwise too close to tell if one is within that margin. Signs are counted likewise. A percentage is null where the mean size is within the margin. Agreement between methods doesn't show that they're right.", "quantities": [{"quantity": "adsorption energy, in eV", "methods_and_checks": ["Plane-wave PAW DFT, with one adsorbate in a periodic slab's cell. A learned potential proposed the poses, r²SCAN+rVV10 relaxed the best, and the other functionals took its lowest structure, which they relaxed again on metals and left as it was elsewhere, so another form may be lower in them. Each value is for the lowest structure found in which the adsorbate stays whole, counted from the clean slab and the free adsorbate, and is negative for binding. A member that reacted in every start, or in effect in its lowest structure, is missing. Reactions weren't searched for and no barrier was calculated, so a member with no remark on a lower product may be only metastable too. Members can also differ in their cell, as each one's coverage shows, and unlike surfaces in their slab's thickness and in how fully they're ended. The methods beyond DFT are single points on r²SCAN+rVV10's structures. The RPA takes the whole slab and PBEsol's orbitals, and rSE adds renormalised single excitations. A CCSD(T)-corrected value is RPA+rSE's on the slab, or failing that r²SCAN+rVV10's, plus CCSD(T)'s difference from it on a capped cluster."], "members": [{"member": "Si(100)-(2×1), with one Cl on each dimer atom", "note": "0.8 per nm²; no bond to the surface; in r²SCAN+rVV10 its class is unchecked against measurements; in CCSD(T) its class is unchecked against measurements", "CCSD(T)-corrected": -0.17, "RPA+rSE": -0.17, "RPA": -0.12, "r²SCAN+rVV10": -0.17, "rev-vdW-DF2": -0.14, "RPBE-D3": -0.16, "HSE06-D3": -0.18, "ωB97M-V": -0.17}, {"member": "Si₀.₅Ge₀.₅(100)-(2×1), with one Cl on each dimer atom", "note": "0.8 per nm²; no bond to the surface; in r²SCAN+rVV10 its class is unchecked against measurements; in RPA+rSE its class is unchecked against measurements", "RPA+rSE": -0.18, "RPA": -0.12, "r²SCAN+rVV10": -0.17, "rev-vdW-DF2": -0.15, "RPBE-D3": -0.16, "HSE06-D3": -0.19, "ωB97M-V": -0.17}, {"member": "Ge(100)-(2×1), with one Cl on each dimer atom", "note": "0.8 per nm²; no bond to the surface; in r²SCAN+rVV10 its class is unchecked against measurements; in RPA+rSE its class is unchecked against measurements", "RPA+rSE": -0.18, "RPA": -0.12, "r²SCAN+rVV10": -0.18, "rev-vdW-DF2": -0.15, "RPBE-D3": -0.16, "HSE06-D3": -0.19, "ωB97M-V": -0.17}], "agreement": {"margin": 0.05, "all methods": {"on_each_member's_sign": {"agree": 3, "disagree": 0}, "on_each_pair's_order": {"agree": 0, "disagree": 0, "too_close_to_tell": 3}}, "RPA against RPA+rSE": {"on_each_member's_sign": {"agree": 3, "disagree": 0}, "on_each_pair's_order": {"agree": 0, "disagree": 0, "too_close_to_tell": 3}, "mean_difference": 0.0567, "mean_absolute_difference_as_percent_of_the_mean_size": 32.1, "mean_absolute_difference_in_changes_between_members_as_percent_of_their_mean_size": null}, "r²SCAN+rVV10 against RPA+rSE": {"on_each_member's_sign": {"agree": 3, "disagree": 0}, "on_each_pair's_order": {"agree": 0, "disagree": 0, "too_close_to_tell": 3}, "mean_difference": 0.00333, "mean_absolute_difference_as_percent_of_the_mean_size": 1.9, "mean_absolute_difference_in_changes_between_members_as_percent_of_their_mean_size": null}, "rev-vdW-DF2 against RPA+rSE": {"on_each_member's_sign": {"agree": 3, "disagree": 0}, "on_each_pair's_order": {"agree": 0, "disagree": 0, "too_close_to_tell": 3}, "mean_difference": 0.03, "mean_absolute_difference_as_percent_of_the_mean_size": 17.0, "mean_absolute_difference_in_changes_between_members_as_percent_of_their_mean_size": null}, "RPBE-D3 against RPA+rSE": {"on_each_member's_sign": {"agree": 3, "disagree": 0}, "on_each_pair's_order": {"agree": 0, "disagree": 0, "too_close_to_tell": 3}, "mean_difference": 0.0167, "mean_absolute_difference_as_percent_of_the_mean_size": 9.4, "mean_absolute_difference_in_changes_between_members_as_percent_of_their_mean_size": null}, "HSE06-D3 against RPA+rSE": {"on_each_member's_sign": {"agree": 3, "disagree": 0}, "on_each_pair's_order": {"agree": 0, "disagree": 0, "too_close_to_tell": 3}, "mean_difference": -0.01, "mean_absolute_difference_as_percent_of_the_mean_size": 5.7, "mean_absolute_difference_in_changes_between_members_as_percent_of_their_mean_size": null}, "ωB97M-V against RPA+rSE": {"on_each_member's_sign": {"agree": 3, "disagree": 0}, "on_each_pair's_order": {"agree": 0, "disagree": 0, "too_close_to_tell": 3}, "mean_difference": 0.00667, "mean_absolute_difference_as_percent_of_the_mean_size": 3.8, "mean_absolute_difference_in_changes_between_members_as_percent_of_their_mean_size": null}}}]}